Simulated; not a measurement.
{"material": "amorphous Si₆₇Ta₂₆Sc₇ oxide", "family": "silicate, aluminate and oxynitride glasses", "design": {"Al": 0, "Mg": 0, "Sr": 0, "La": 0, "Y": 0, "Sc": 7, "Ta": 26, "Ti": 0, "nitrogen": 0}, "nominal_atomic_percent": {"Si": 21.65, "Ta": 8.4, "Sc": 2.26, "O": 67.69}, "method": "One small cell of this glass, which a learned potential quenched from the melt. r²SCAN in the DFT code relaxed the atoms without spin, in a cell whose volume the potential had set, and HSE06 was run on the result. A gap lies between a cell's highest filled and lowest empty levels at Γ, so tail and defect states count. The formation energy is from the elements' crystals and O₂ and N₂ molecules, with no correction. The quench is many orders of magnitude faster than any real melt's, and the glass has no hydrogen or pores, so a deposited film may be denser or lighter. This composition may crystallise or unmix when it is really melted.", "check_against_measurements": "None of these values has been checked against measurements.", "atoms_in_the_cell": {"O": 56, "Sc": 3, "Si": 17, "Ta": 7}, "shows_crystalline_order": false, "formation_energy_ev_per_atom": -2.977, "r2scan_gap_ev": 3.391, "hse06_gap_ev": 4.539, "relaxation": {"converged": true, "steps": 9, "energy_change_ev": -0.243, "largest_force_left_ev_per_angstrom": 0.032}, "structure_from_the_learned_potential": {"cubic_cell_side_angstrom": 10.888, "positions_angstrom": {"O": [[7.635, 10.634, 0.06], [2.95, 4.944, 6.725], [10.879, 0.631, 6.585], [4.573, 10.235, 4.793], [3.572, 5.191, 9.809], [7.387, 3.282, 3.714], [2.58, 3.352, 2.863], [2.796, 7.516, 10.853], [3.073, 8.881, 3.196], [4.256, 1.837, 4.031], [1.469, 1.699, 10.684], [3.213, 8.618, 8.516], [2.54, 7.582, 6.173], [7.366, 7.725, 1.044], [8.9, 5.555, 0.801], [7.715, 4.317, 8.099], [6.648, 0.836, 4.312], [7.536, 2.412, 6.225], [10.259, 4.955, 8.785], [6.476, 5.793, 10.416], [9.744, 7.057, 7.386], [0.771, 5.854, 5.521], [7.115, 1.676, 8.975], [10.347, 7.286, 10.116], [9.139, 9.53, 6.95], [2.977, 5.68, 4.205], [8.969, 5.313, 3.769], [5.476, 6.821, 6.865], [5.186, 1.378, 6.455], [5.079, 8.869, 10.427], [5.363, 7.808, 4.321], [0.886, 9.309, 7.537], [9.989, 10.795, 9.014], [4.411, 2.404, 8.659], [6.54, 5.553, 4.796], [0.702, 5.145, 2.901], [5.329, 4.355, 7.611], [9.678, 2.552, 8.559], [6.76, 5.404, 2.201], [0.347, 2.934, 4.56], [2.899, 10.231, 10.563], [1.713, 3.338, 8.564], [1.808, 0.912, 3.799], [1.272, 6.799, 8.305], [3.26, 1.08, 1.654], [1.165, 5.202, 0.013], [3.111, 5.582, 1.621], [5.515, 9.53, 2.327], [1.089, 10.512, 1.435], [9.16, 1.359, 4.324], [0.384, 7.904, 2.242], [9.581, 2.13, 0.18], [7.677, 7.746, 5.742], [0.055, 10.028, 4.187], [9.679, 4.166, 6.305], [7.504, 7.785, 8.408]], "Sc": [[0.361, 3.189, 10.048], [6.482, 6.013, 8.433], [10.632, 6.374, 0.987]], "Si": [[2.337, 4.942, 2.898], [2.974, 1.821, 3.075], [2.175, 0.503, 0.551], [4.642, 9.074, 3.671], [2.395, 6.027, 5.685], [8.456, 8.05, 7.154], [1.97, 8.102, 7.614], [5.152, 0.84, 4.939], [2.663, 5.876, 0.085], [7.379, 4.903, 3.598], [3.463, 8.8, 10.093], [6.218, 7.012, 5.473], [7.704, 2.008, 4.663], [10.584, 6.583, 8.706], [10.46, 10.252, 7.551], [7.379, 6.042, 0.818], [9.269, 3.977, 7.868]], "Ta": [[0.068, 1.018, 4.77], [6.138, 2.612, 7.626], [3.409, 3.989, 8.335], [1.24, 9.357, 2.883], [8.755, 1.12, 9.83], [10.517, 4.674, 4.659], [6.473, 9.3, 0.709]]}}, "structure_relaxed_by_dft": {"cubic_cell_side_angstrom": 10.888, "positions_angstrom": {"O": [[7.615, 10.596, 0.029], [2.971, 4.895, 6.734], [0.028, 0.589, 6.58], [4.613, 10.274, 4.814], [3.576, 5.182, 9.847], [7.522, 3.334, 3.751], [2.559, 3.335, 2.78], [2.747, 7.517, 10.838], [3.103, 8.931, 3.194], [4.213, 1.84, 3.997], [1.401, 1.7, 10.715], [3.233, 8.571, 8.498], [2.547, 7.542, 6.159], [7.357, 7.732, 1.009], [8.924, 5.584, 0.798], [7.69, 4.274, 8.111], [6.616, 0.92, 4.289], [7.536, 2.409, 6.247], [10.217, 4.957, 8.776], [6.467, 5.764, 10.438], [9.789, 7.062, 7.319], [0.785, 5.805, 5.556], [7.124, 1.718, 9.023], [10.346, 7.336, 10.028], [9.136, 9.534, 7.02], [2.985, 5.638, 4.213], [9.017, 5.416, 3.818], [5.469, 6.861, 6.863], [5.148, 1.503, 6.432], [5.042, 8.866, 10.441], [5.377, 7.833, 4.311], [0.892, 9.259, 7.55], [10.066, 10.819, 9.04], [4.43, 2.425, 8.712], [6.579, 5.581, 4.83], [0.707, 5.109, 2.959], [5.331, 4.365, 7.602], [9.68, 2.539, 8.569], [6.807, 5.422, 2.23], [0.342, 2.894, 4.597], [2.848, 10.235, 10.504], [1.716, 3.354, 8.613], [1.769, 0.9, 3.774], [1.295, 6.751, 8.288], [3.217, 1.032, 1.636], [1.132, 5.223, 0.006], [3.083, 5.608, 1.628], [5.543, 9.58, 2.333], [1.051, 10.465, 1.392], [9.137, 1.308, 4.353], [0.472, 7.874, 2.246], [9.498, 2.086, 0.18], [7.674, 7.787, 5.746], [0.045, 10.01, 4.158], [9.659, 4.165, 6.303], [7.57, 7.686, 8.418]], "Sc": [[0.339, 3.201, 10.003], [6.459, 6.012, 8.444], [10.614, 6.474, 0.886]], "Si": [[2.334, 4.927, 2.895], [2.933, 1.804, 3.041], [2.131, 0.493, 0.527], [4.663, 9.118, 3.688], [2.412, 5.972, 5.696], [8.475, 8.032, 7.148], [1.985, 8.054, 7.603], [5.133, 0.909, 4.937], [2.636, 5.874, 0.094], [7.447, 4.955, 3.638], [3.426, 8.794, 10.079], [6.22, 7.041, 5.487], [7.707, 2.032, 4.69], [10.588, 6.572, 8.648], [10.482, 10.226, 7.582], [7.381, 6.018, 0.819], [9.251, 3.953, 7.857]], "Ta": [[0.042, 0.988, 4.767], [6.158, 2.667, 7.657], [3.42, 3.981, 8.376], [1.26, 9.362, 2.864], [8.732, 1.078, 9.824], [10.538, 4.657, 4.655], [6.449, 9.286, 0.706]]}}, "run_times": ["a learned potential's quench at 7 K/ps in LAMMPS, 4 melts to a run, 4 runs (396 to 402 atoms): 3,793 to 4,425 s each on 4 vCPUs (AMD EPYC).", "a learned potential's quench of 6 small cells in LAMMPS (77 atoms): 227 s on 4 vCPUs (AMD EPYC).", "r²SCAN relaxation, 6 runs (77 to 83 atoms): 67 to 107 s each on 16 vCPUs (AMD EPYC).", "r²SCAN single point, 6 runs (77 to 83 atoms): 5 to 15 s each on 16 vCPUs (AMD EPYC, Intel Xeon).", "HSE06 single point, 6 runs (77 to 83 atoms): 19 to 43 s each on 16 vCPUs (AMD EPYC, Intel Xeon)."]}